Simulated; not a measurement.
{"series": "The wires of TaC (rock salt) along [110]", "what_changes": "the diameter, and with it the cross-section's shape and any surplus element", "about": "These values are gathered from the members' own records, and the series may have further members that aren't given here. A pair of members is compared in the methods that have both. The methods disagree on it if two put it in opposite orders, each by more than any stated margin, and it's otherwise too close to tell if one is within that margin. Signs are counted likewise. A percentage is null where the mean size is within the margin. Agreement between methods doesn't show that they're right.", "quantities": [{"quantity": "the ballistic conductance per area along [110], in 1/(fΩ m²)", "methods_and_checks": [{"for": ["0.42 nm, of Ta2C2", "0.60 nm, of Ta4C4", "0.79 nm, of Ta7C7"], "about": "Plane-wave DFT in VASP, for perfect, free-standing cuts through the crystal, relaxed in r²SCAN in their shortest repeat, and scaled to each other method's lattice. Sizes are nominal. The ballistic conductance counts the open channels at 300 K, and isn't a resistivity. It hasn't been checked against measurements."}, {"for": ["1.04 nm, of Ta12C12", "1.27 nm, of Ta18C18"], "about": "Plane-wave DFT in VASP, for perfect, free-standing cuts through the crystal, relaxed in r²SCAN in their shortest repeat, and scaled to each other method's lattice. PBEsol+SOC has spin–orbit coupling. Sizes are nominal. The ballistic conductance counts the open channels at 300 K, and isn't a resistivity. It hasn't been checked against measurements."}], "members": [{"member": "0.42 nm, of Ta2C2", "note": "It has moments in r²SCAN, unlike the bulk in these runs. r²SCAN tends to overestimate a metal's moments, so they may be too large or spurious. In r²SCAN and PBEsol it has a gap, so only thermal carriers conduct, and their number is very unsure, as these functionals usually underestimate gaps. The work function is then counted from within that gap. In RPBE the conductance changes by over half within 0.1 eV of the chemical potential, so a small error in the levels would move it much.", "r²SCAN": 0.0136, "PBEsol": 0.389, "RPBE": 0.397}, {"member": "0.60 nm, of Ta4C4", "note": "It has moments in r²SCAN, unlike the bulk in these runs. r²SCAN tends to overestimate a metal's moments, so they may be too large or spurious. In PBEsol and RPBE it has a gap, so only thermal carriers conduct, and their number is very unsure, as these functionals usually underestimate gaps. The work function is then counted from within that gap.", "r²SCAN": 0.253, "PBEsol": 0.106, "RPBE": 0.0966}, {"member": "0.79 nm, of Ta7C7", "note": "It has moments in r²SCAN, unlike the bulk in these runs. r²SCAN tends to overestimate a metal's moments, so they may be too large or spurious. The methods differ by over half on the largest moment, which is part of their spread. In r²SCAN two starts ended in different states of the spins. ", "r²SCAN": 0.521, "PBEsol": 0.845, "RPBE": 0.744}, {"member": "1.04 nm, of Ta12C12", "note": "In r²SCAN two starts ended in different states of the spins. ", "r²SCAN": 0.445, "PBEsol": 0.626, "RPBE": 0.548, "PBEsol+SOC": 0.576}, {"member": "1.27 nm, of Ta18C18", "note": "It has moments in r²SCAN, unlike the bulk in these runs. r²SCAN tends to overestimate a metal's moments, so they may be too large or spurious. The methods differ by over half on the largest moment, which is part of their spread. Its moments gain only 27 meV, on few k-points, and weren't checked on denser ones, which removed some such gains in other wires. In RPBE two starts ended in different states of the spins. ", "r²SCAN": 0.367, "PBEsol": 0.587, "RPBE": 0.54, "PBEsol+SOC": 0.437}], "agreement": {"margin": 0.03, "all methods": {"on_each_member's_sign": {"agree": 4, "disagree": 0, "too_close_to_tell": 1}, "on_each_pair's_order": {"agree": 8, "disagree": 1, "too_close_to_tell": 1}}, "PBEsol against r²SCAN": {"on_each_member's_sign": {"agree": 4, "disagree": 0, "too_close_to_tell": 1}, "on_each_pair's_order": {"agree": 9, "disagree": 1}, "mean_difference": 0.191, "mean_absolute_difference_as_percent_of_the_mean_size": 78.0, "mean_absolute_difference_in_changes_between_members_as_percent_of_their_mean_size": 98.4}, "RPBE against r²SCAN": {"on_each_member's_sign": {"agree": 4, "disagree": 0, "too_close_to_tell": 1}, "on_each_pair's_order": {"agree": 8, "disagree": 1, "too_close_to_tell": 1}, "mean_difference": 0.145, "mean_absolute_difference_as_percent_of_the_mean_size": 64.9, "mean_absolute_difference_in_changes_between_members_as_percent_of_their_mean_size": 99.4}, "PBEsol+SOC against r²SCAN": {"on_each_member's_sign": {"agree": 2, "disagree": 0}, "on_each_pair's_order": {"agree": 1, "disagree": 0}, "mean_difference": 0.1, "mean_absolute_difference_as_percent_of_the_mean_size": 24.8, "mean_absolute_difference_in_changes_between_members_as_percent_of_their_mean_size": 78.2}}}, {"quantity": "the excess energy over the bulk and any surplus element, for the nominal surface, in J/m²", "methods_and_checks": [{"for": ["0.42 nm, of Ta2C2", "0.60 nm, of Ta4C4", "0.79 nm, of Ta7C7"], "about": "Plane-wave DFT in VASP, for perfect, free-standing cuts through the crystal, relaxed in r²SCAN in their shortest repeat, and scaled to each other method's lattice. Sizes are nominal. The ballistic conductance counts the open channels at 300 K, and isn't a resistivity. It hasn't been checked against measurements."}, {"for": ["1.04 nm, of Ta12C12", "1.27 nm, of Ta18C18"], "about": "Plane-wave DFT in VASP, for perfect, free-standing cuts through the crystal, relaxed in r²SCAN in their shortest repeat, and scaled to each other method's lattice. PBEsol+SOC has spin–orbit coupling. Sizes are nominal. The ballistic conductance counts the open channels at 300 K, and isn't a resistivity. It hasn't been checked against measurements."}], "members": [{"member": "0.42 nm, of Ta2C2", "note": "It has moments in r²SCAN, unlike the bulk in these runs. r²SCAN tends to overestimate a metal's moments, so they may be too large or spurious. In r²SCAN and PBEsol it has a gap, so only thermal carriers conduct, and their number is very unsure, as these functionals usually underestimate gaps. The work function is then counted from within that gap. In RPBE the conductance changes by over half within 0.1 eV of the chemical potential, so a small error in the levels would move it much.", "r²SCAN": 3.36, "PBEsol": 3.68, "RPBE": 2.97}, {"member": "0.60 nm, of Ta4C4", "note": "It has moments in r²SCAN, unlike the bulk in these runs. r²SCAN tends to overestimate a metal's moments, so they may be too large or spurious. In PBEsol and RPBE it has a gap, so only thermal carriers conduct, and their number is very unsure, as these functionals usually underestimate gaps. The work function is then counted from within that gap.", "r²SCAN": 3.25, "PBEsol": 3.53, "RPBE": 2.85}, {"member": "0.79 nm, of Ta7C7", "note": "It has moments in r²SCAN, unlike the bulk in these runs. r²SCAN tends to overestimate a metal's moments, so they may be too large or spurious. The methods differ by over half on the largest moment, which is part of their spread. In r²SCAN two starts ended in different states of the spins. ", "r²SCAN": 3.38, "PBEsol": 3.62, "RPBE": 2.97}, {"member": "1.04 nm, of Ta12C12", "note": "In r²SCAN two starts ended in different states of the spins. ", "r²SCAN": 3.33, "PBEsol": 3.59, "RPBE": 2.93}, {"member": "1.27 nm, of Ta18C18", "note": "It has moments in r²SCAN, unlike the bulk in these runs. r²SCAN tends to overestimate a metal's moments, so they may be too large or spurious. The methods differ by over half on the largest moment, which is part of their spread. Its moments gain only 27 meV, on few k-points, and weren't checked on denser ones, which removed some such gains in other wires. In RPBE two starts ended in different states of the spins. ", "r²SCAN": 3.23, "PBEsol": 3.49, "RPBE": 2.84}], "agreement": {"margin": 0.03, "all methods": {"on_each_member's_sign": {"agree": 5, "disagree": 0}, "on_each_pair's_order": {"agree": 6, "disagree": 0, "too_close_to_tell": 4}}, "PBEsol against r²SCAN": {"on_each_member's_sign": {"agree": 5, "disagree": 0}, "on_each_pair's_order": {"agree": 6, "disagree": 0, "too_close_to_tell": 4}, "mean_difference": 0.272, "mean_absolute_difference_as_percent_of_the_mean_size": 8.2, "mean_absolute_difference_in_changes_between_members_as_percent_of_their_mean_size": 43.9}, "RPBE against r²SCAN": {"on_each_member's_sign": {"agree": 5, "disagree": 0}, "on_each_pair's_order": {"agree": 7, "disagree": 0, "too_close_to_tell": 3}, "mean_difference": -0.398, "mean_absolute_difference_as_percent_of_the_mean_size": 12.0, "mean_absolute_difference_in_changes_between_members_as_percent_of_their_mean_size": 12.2}}}]}